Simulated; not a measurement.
{"capacitor": "A film of wurtzite AlN (0001), 8 cation planes thick, at the polar bulk's lattice, between NiAl(110) electrodes, polarised upwards, with one N moved from the film's outermost layer into the electrode at the top face", "model": "It's a periodic stack at 0 K, which starts as one domain with abrupt, coherent interfaces, though the search may move their outermost anions. One slab of the electrode joins the film's top to the next image's bottom, which shorts the capacitor. The cell's area is 41.6 Å², each plane has 5 of the film's cations, and the electrodes are strained onto it. Unless a change is named, the film starts stoichiometric, in whole bilayers. Polarisation is counted from the flat, layered form's, so it points to the metal-polar face.", "method": "Plane-wave PAW DFT in VASP 6.6.1 at 520 eV, with 4 irreducible k-points, Gaussian smearing of 0.15 eV and no spin. For each face the learned potential PET-MAD proposed structures, from a basin-hopping search of the registry and the outermost atoms' places, at one orientation of the electrode. Where it found several low ones, they were ranked by three DFT steps each, in a film of 6 cation planes whose middle was held as in the bulk. The whole stack's atoms and its third cell vector were then relaxed in r²SCAN+rVV10, with PET-MAD proposing the steps. Every other method is a single point on that structure. In that relaxed stack PET-MAD tried 5 anions to take and 24 places for the atom. After three DFT steps its best starts had 0.00 eV and 0.04 eV over the one that was relaxed in r²SCAN+rVV10, as a neutral cell. The defect repeats every 42 Å² (2.4×10¹⁴ cm⁻²), with its nearest image 5.4 Å away. A defect can trade electrons with the electrodes, and a charged one is then a sheet of charge, which can cost more than a dilute one would. No atom enters or leaves the cell. Where atoms took each other's sites, the defect is given where it ended. The emptied site is carried with the cation planes beside it. The bands' shifts are those of the electrostatic potential at the cations. A barrier is the distance from the Fermi level to the film's band edge, extrapolated to its outermost cations along the straight line of the electrostatic potential at its middle's atoms, whose slope is the field. In a polar (001) fluorite that line is fitted with a tail from each face, which falls to 31% a plane, so its field is the one that the middle would have without the faces' distortions. r²SCAN+rVV10's edges are those of a crystal that repeats the film's middle, on a Γ-centred mesh and without spin–orbit coupling. A layer's offset is null where it lacks a fifth or more of the bulk's anions.", "known_errors": "These energies have no measured values to be checked against. Faces of nearly the same energy can have very different barriers, and the search can miss a lower one. Between HfO₂, Hf₀.₅Zr₀.₅O₂ and ZrO₂ on one electrode, beyond the usual shift between those films, 30% of the barriers differed by over 0.25 eV (14% of their mean), and the worst by 2.5 eV, which can reverse the change on switching. So such a difference may come from the face that was found, and not from the film or electrode.", "numerical_checks": "The relaxation took 4 DFT points, and left a largest force of 0.027 eV/Å. A single point with spin ended with no moment over 0.05 µB.", "doubts": ["The electrode is strained by up to 6.0%."], "the_film's_bulk": {"lattice": "stress-free", "atoms_in_its_cell": 4, "that_cell's_r²SCAN+rVV10_edges_A": [3.101, 3.101, 4.968], "angles_deg": [90.0, 90.0, 120.0], "gaps_eV": {"r²SCAN+rVV10": 4.93, "PBEsol": 4.22, "LDA": 4.32, "RPBE": 4.34, "TASK": 6.01, "HSE06": 5.67}, "the_polar_phase's_r²SCAN+rVV10_polarisation_across_the_film_uC_per_cm2": 135.2, "its_PBEsol_optical_permittivity": 4.7}, "the_electrodes": {"crystal": "CsCl-type NiAl", "face": "NiAl(110)", "r²SCAN+rVV10_bulk_a_b_c_A": [2.857, 2.857, 2.857], "principal_strains_to_fit_the_film_percent": [-4.1, -6.0], "atomic_planes": 5, "atoms_in_its_first_plane": {"Al": 4, "Ni": 4}}, "energy_to_make_it_eV": {"r²SCAN+rVV10": 4.56, "PBEsol": 4.03, "LDA": 4.1, "RPBE": 4.06, "the_methods_agree_in_sign": "yes", "PBEsol_on_a_finer_k-mesh": 4.02}, "without_the_defect": {"outcome": "It stays polar, with 101% of the bulk's polarisation across its middle.", "r²SCAN+rVV10_barriers_at_the_bottom_and_top_eV": {"for_electrons": [2.31, 2.78], "for_holes": [2.64, 2.16]}, "r²SCAN+rVV10_upward_field_MV_per_cm": 2.7}, "r²SCAN+rVV10_surroundings": {"the_emptied_site": {"height_above_the_bottom_cation_plane_A": 16.75, "its_nearest_atoms_before_A": "Al 1.88; Al 1.88; Al 1.88; Al 1.91; Ni 2.96", "and_after_A": "Al 1.81; Al 1.89; Al 1.89; Al 2.19; Ni 2.31; N 2.98"}, "the_moved_or_added_atom": {"height_above_the_bottom_cation_plane_A": 20.98, "its_nearest_atoms_A": "Al 1.90; Al 1.92; Al 1.93; Al 1.93; Ni 1.94; Ni 2.09; Ni 2.93; Ni 2.98", "Bader_charge_e": -2.21, "depth_past_the_electrode's_first_plane_of_metal_A": 1.11}, "electrons_that_the_electrode's_own_atoms_gain_at_the_bottom_and_top_by_Bader": [0.04, -1.49], "cation_planes_from_the_bottom": {"height_A": [0.0, 2.48, 4.97, 7.45, 9.94, 12.42, 14.91, 17.48], "cations'_offset_above_their_layer's_anions_A": [0.57, 0.59, 0.59, 0.59, 0.59, 0.59, 0.59, null], "that_offset_in_the_bulk_A": [0.59, 0.59, 0.59, 0.59, 0.59, 0.59, 0.59, 0.59], "states_at_the_Fermi_level_per_eV_and_cation": [0.0041, 0.00046, 5.3e-05, 2.7e-05, 0.00014, 0.0015, 0.011, 0.017], "cations'_mean_Bader_charge_e": [2.39, 2.4, 2.4, 2.4, 2.4, 2.4, 2.28, 2.08], "that_offset_without_the_defect_A": [0.58, 0.59, 0.59, 0.59, 0.59, 0.59, 0.6, 0.63], "the_defect's_shift_of_the_bands_against_the_Fermi_level_eV": [-0.05, -0.12, -0.19, -0.25, -0.32, -0.38, -0.46, -0.4]}}, "r²SCAN+rVV10_structure": {"formula": "N40Al60Ni20", "cell_A": [[0.0, 5.371, 0.0], [-7.752, 2.685, 0.0], [1.631, 0.27, 31.072]], "only_these_atoms_are_printed": "those within 4.5 Å of the defect", "the_emptied_site_x_y_z_A": [-7.75, 7.94, 16.75], "atoms_x_y_z_A": "N -6.18 3.52 14.31; N -4.64 6.19 14.31; N -1.55 0.85 14.32; N -3.08 3.51 14.32; N 0.00 3.52 14.33; Al -7.75 8.00 14.86; Al -4.63 2.61 14.90; Al -3.09 5.29 14.91; Al -6.20 5.32 14.92; Al -1.54 2.63 14.97; N -4.66 2.58 16.78; N -3.06 5.25 16.79; N -6.20 5.28 16.80; N -1.55 2.60 16.87; Al -6.26 3.44 17.29; Al -1.52 0.77 17.43; Al -4.62 6.15 17.45; Al -3.15 3.48 17.52; Al -7.72 5.97 17.72; Ni -7.58 2.77 19.05; Ni -3.73 5.52 19.69; Ni -3.65 2.85 19.95; Al -5.66 6.87 19.99; Al -5.67 4.14 20.00; Al -1.72 4.19 20.05; Ni -7.57 5.51 20.07; Al -1.71 1.45 20.10; N -0.64 5.48 20.98; Al -3.74 1.45 21.98; Al -3.75 4.17 21.99; Ni -5.73 5.50 22.09; Al -7.60 6.86 22.12; Al -7.60 4.12 22.12; Ni -5.59 2.80 22.22; Ni -1.79 2.81 22.24; Ni -1.90 5.49 22.45; Ni -3.78 5.49 24.07; Ni -7.64 5.50 24.19; Ni -7.61 2.79 24.21; Al -5.68 4.14 24.28; Al -5.68 6.84 24.30; Al -1.82 1.46 24.40; Al -1.82 4.15 24.42"}, "notes_on_the_results": {"doubts": ["At one face or both, the electrode's atoms moved by a median of up to 0.7 Å against the film, so the energy includes its sliding or rearranging."]}, "run_times": ["r²SCAN+rVV10 relaxation of the film's bulk crystal in VASP (4 atoms): 126 s on 32 vCPUs (AMD EPYC).", "r²SCAN+rVV10, PBEsol, LDA, RPBE, TASK band edges of the film's bulk crystal in VASP (4 atoms): 22 s on 32 vCPUs (AMD EPYC).", "HSE06 band edges of the film's bulk crystal in VASP (4 atoms): 49 s on 32 vCPUs (AMD EPYC).", "r²SCAN+rVV10 Berry phases and PBEsol optical permittivity of the film's bulk crystal in VASP (4 atoms): 206 s on 32 vCPUs (Intel Xeon).", "r²SCAN+rVV10 relaxation of an electrode's bulk crystal in VASP (2 atoms): 205 s on 16 vCPUs (AMD EPYC).", "search for an interface's structure with the learned potential PET-MAD, 2 runs (80 atoms): 226 to 299 s each on 32 vCPUs (AMD EPYC, Intel Xeon).", "first relaxation of a capacitor with the learned potential PET-MAD, 5 runs (100 to 120 atoms): 14 to 30 s each on 8 vCPUs (AMD EPYC, Intel Xeon).", "r²SCAN+rVV10 relaxation of a capacitor in VASP, with steps from PET-MAD, 7 runs (100 to 120 atoms): 706 to 1,339 s each on 32 vCPUs (AMD EPYC, Intel Xeon).", "search for a defect's site with the learned potential PET-MAD, 2 runs (120 atoms): 158 to 162 s each on 32 vCPUs (AMD EPYC, Intel Xeon).", "r²SCAN+rVV10 single point of a capacitor in VASP, with Bader charges by critic2, 2 runs (120 atoms): 478 to 543 s each on 32 vCPUs (AMD EPYC).", "PBEsol, LDA, RPBE single points of a capacitor in VASP, 2 runs (120 atoms): 348 to 487 s each on 32 vCPUs (AMD EPYC, Intel Xeon).", "PBEsol single point of a capacitor in VASP, 2 runs (120 atoms): 403 to 610 s each on 32 vCPUs (AMD EPYC).", "r²SCAN+rVV10 single point of a capacitor with spin in VASP, 2 runs (120 atoms): 1,048 to 1,104 s each on 32 vCPUs (AMD EPYC).", "single points of a capacitor in VASP, with no result: 623 s on 32 vCPUs (AMD EPYC).", "r²SCAN+rVV10 band edges and Berry phase of a crystal that repeats the film's middle in VASP (4 atoms): 54 s on 32 vCPUs (AMD EPYC)."]}